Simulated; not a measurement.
{"material": "R-3m GeSb₂Te₄(0001) on P4/nmm BiOF(001)", "family": "junctions of semiconductors and insulators", "design": {"substrate": "BiOF", "film": "GeSb2Te4", "fit": 1}, "method": "One abrupt interface between two stoichiometric slabs in vacuum, at 0 K, with the film strained to the substrate. Indices are on the axes of each space group's standard setting. Each crystal was relaxed beforehand in r²SCAN+rVV10 in VASP. The learned potential PET-MAD ranked its faces and endings, and with D3 chose the arrangement, and but for magnetic metals and some other magnets set the film's thinning and inner displacements and each slab's far face, which DFT holds as they are. r²SCAN+rVV10 in our DFT code (PAW, 480 eV, dipole correction) relaxed up to 6 Å on each side of the interface, and the same atoms of each slab alone, for up to three pairs of endings. The values are those of the pair with the highest work of separation less the cost of its two cuts, which is the potential's less what the bare slabs gain in DFT. Band edges are those of the unstrained bulk crystals in HSE06, plus any spin–orbit shift, lined up by the atoms' potentials in each slab's middle, and followed to the interface along any field there. The spin–orbit shifts of BiOF and GeSb₂Te₄ are HSE06's own, on that build. They're how far the whole zone's edges move, against the mean potential, when the coupling is turned on.", "check_against_measurements": {"summary": "The valence offsets were compared with published measurements on 103 pairs, whatever face was measured, and the conduction offsets on 40, many of them derived from measured gaps. They were 0.91 and 0.93 eV off (root mean square). Half of the valence offsets were within 0.38 eV, but 19 missed by over 1 eV, and the worst by 3.9 eV. Sorted afterwards, those with a face that is said to be made neutral by a partly filled plane, or with a warning of a field, did no better than predicting no change, and those with a gap of over 6 eV were about 1.2 eV off. The work and the dipole are unchecked. About a fifth of the library was added after this comparison: most of its magnets, ordered alloys and semimetals, every crystal of over 24 atoms, and those with Pr, Nd or a noble gas.", "properties": {"valence offset": {"bar": "missed, with a mean error in a change of 0.92 eV, against a bar of 0.35 and 1.76 for predicting no change", "least_change_taken_as_resolved": "0.95 eV"}, "conduction offset": {"bar": "missed, with a mean error in a change of 0.70 eV, against a bar of 0.35 and 1.42 for predicting no change", "least_change_taken_as_resolved": "0.95 eV"}}}, "known_limit": "Our DFT code often warns that a k-mesh, which is shifted off Γ, lacks the crystal's symmetry. For 107 bulk crystals with that warning, the HSE06 gaps were within 0.1 eV of VASP's. Its effect on the slabs is untested.", "warnings": ["GeSb₂Te₄ is a small ordered cell, which stands for a crystal whose mixed atoms are usually disordered. Its gap and band edges may differ from a random one's by a few tenths of an eV.", "Nothing tests how far the two crystals would react in time, or whether this interface could be grown. Other faces, endings or oxygen contents can give very different values."], "caution": "Some of these results are doubtful; see the notes after them.", "substrate": {"formula": "BiOF", "space_group": "P4/nmm", "lattice_lengths_A": [3.729, 3.729, 6.179], "face": "(001)", "cells_in_the_ending": 1, "outer_planes_before_relaxing": "F, Bi at 0.8 Å, O₂ at 2.1 Å", "on_the_relaxed_bare_face": "each element's outermost atom lies at a depth of 0.0 Å for F, 0.8 Å for Bi and 2.1 Å for O", "hse06_gap_eV": 4.09, "r2scan_rvv10_gap_without_spin_orbit_coupling_eV": 3.78, "spin_orbit_coupling_included": true, "bare_ionisation_energy_eV": 7.42, "bare_electron_affinity_eV": 3.34}, "film": {"formula": "GeSb2Te4", "space_group": "R-3m", "lattice_lengths_A": [4.26, 4.26, 41.25], "face": "(0001)", "cells_in_the_ending": 1, "outer_planes_before_relaxing": "Te, Sb at 1.7 Å", "on_the_relaxed_bare_face": "each element's outermost atom lies at a depth of 0.0 Å for Te, 1.7 Å for Sb and 5.3 Å for Ge", "note": "The lattice lengths are the unstrained crystal's, and the bare levels the strained film's.", "hse06_gap_eV": 0.12, "r2scan_rvv10_gap_without_spin_orbit_coupling_eV": 0.31, "spin_orbit_coupling_included": true, "bare_ionisation_energy_eV": 4.6, "bare_electron_affinity_eV": 4.47}, "fit": "7 cells of GeSb₂Te₄(0001) on 8 of BiOF(001), with [10-10] along [100], in 111.2 Å² and 242 atoms; the film is strained by +1.1% and +0.0% in the plane and −0.5% along its normal", "values": {"valence_offset_eV": 2.73, "conduction_offset_eV": -1.23, "work_of_separation_J_per_m2": 0.31, "shortest_distance_across_A": 3.41, "interface_dipole_eV": -0.1, "alignment": "straddling (type I), with the lower conduction edge in GeSb₂Te₄ and the higher valence edge in GeSb₂Te₄"}, "standard_errors": {}, "definitions": {"valence_offset_eV": "The film's valence edge less the substrate's.", "conduction_offset_eV": "The film's conduction edge less the substrate's.", "work_of_separation_J_per_m2": "The energy to part the interface into two relaxed slabs, with the film still strained.", "shortest_distance_across_A": "The shortest distance between an atom of the substrate and one of the film.", "interface_dipole_eV": "How far joining raises the film's levels against the substrate's, from where a common vacuum level puts them."}, "search": ["the learned potential PET-MAD, with D3's dispersion, relaxed 32 placings, and has a work of separation of 0.32 J/m² for this one", "BiOF ends, before relaxing and in one cell of its face, in F, Bi at 0.8 Å, O₂ at 2.1 Å", "GeSb₂Te₄ ends, before relaxing and in one cell of its face, in Te, Sb at 1.7 Å"], "other_endings": [], "bonding": "shortest distance across 3.41 Å (Te–F, the film's atom first); contacts within 1.17 times their covalent radii and 0.7 Å of both atoms' shortest: none", "structure": {"cell_A": [[-7.458, 0.0, 0.0], [-3.729, -14.916, 0.0], [0.0, 0.0, 57.6]], "symbols": "F Bi O O Bi F F Bi O O Bi F F Bi O O Bi F F Bi O O Bi F F Bi O O Bi F F Bi O O Bi F F Bi O O Bi F F Bi O O Bi F F Bi O O Bi F F Bi O O Bi F F Bi O O Bi F F Bi O O Bi F F Bi O O Bi F F Bi O O Bi F F Bi O O Bi F F Bi O O Bi F F Bi O O Bi F F Bi O O Bi F F Bi O O Bi F F Bi O O Bi F F Bi O O Bi F F Bi O O Bi F F Bi O O Bi F F Bi O O Bi F Te Sb Te Ge Te Sb Te Te Sb Te Ge Te Sb Te Te Sb Te Ge Te Sb Te Te Sb Te Ge Te Sb Te Te Sb Te Ge Te Sb Te Te Sb Te Ge Te Sb Te Te Sb Te Ge Te Sb Te Te Sb Te Ge Te Sb Te Te Sb Te Ge Te Sb Te Te Sb Te Ge Te Sb Te Te Sb Te Ge Te Sb Te Te Sb Te Ge Te Sb Te Te Sb Te Ge Te Sb Te Te Sb Te Ge Te Sb Te", "substrate_atoms": 144, "positions_from_the_learned_potential_A": [[-5.46, -11.01, 6.9], [-7.56, -9.44, 7.72], [-7.47, -11.21, 9.03], [-5.61, -9.34, 9.03], [-5.64, -11.25, 10.31], [-7.41, -9.25, 11.19], [-5.59, -11.19, 13.07], [-7.46, -9.32, 13.92], [-7.46, -11.19, 15.22], [-5.59, -9.32, 15.22], [-5.59, -11.19, 16.51], [-7.46, -9.32, 17.36], [-5.42, -11.19, 19.26], [-7.46, -9.25, 20.12], [-7.44, -11.21, 21.38], [-5.59, -9.34, 21.46], [-5.65, -11.19, 22.68], [-7.53, -9.61, 23.54], [-5.46, -7.28, 6.9], [-7.56, -5.71, 7.72], [-7.47, -7.48, 9.03], [-5.61, -5.61, 9.03], [-5.64, -7.52, 10.31], [-7.41, -5.52, 11.19], [-5.59, -7.46, 13.07], [-7.46, -5.59, 13.92], [-7.46, -7.46, 15.22], [-5.59, -5.59, 15.22], [-5.59, -7.46, 16.51], [-7.46, -5.59, 17.36], [-5.79, -7.45, 19.26], [-7.46, -5.68, 20.11], [-7.42, -7.46, 21.45], [-5.58, -5.58, 21.46], [-5.5, -7.46, 22.7], [-7.51, -5.3, 23.55], [-5.46, -3.56, 6.9], [-7.56, -1.98, 7.72], [-7.47, -3.75, 9.03], [-5.61, -1.88, 9.03], [-5.64, -3.79, 10.31], [-7.41, -1.79, 11.19], [-5.59, -3.73, 13.07], [-7.46, -1.86, 13.92], [-7.46, -3.73, 15.22], [-5.59, -1.86, 15.22], [-5.59, -3.73, 16.51], [-7.46, -1.86, 17.36], [-5.43, -3.71, 19.27], [-7.4, -1.81, 20.14], [-7.44, -3.71, 21.39], [-5.59, -1.87, 21.45], [-5.64, -3.74, 22.68], [-7.7, -1.89, 23.54], [-9.19, -11.01, 6.9], [-3.83, -9.44, 7.72], [-3.74, -11.21, 9.03], [-9.34, -9.34, 9.03], [-9.37, -11.25, 10.31], [-3.68, -9.25, 11.19], [-9.32, -11.19, 13.07], [-3.73, -9.32, 13.92], [-3.73, -11.19, 15.22], [-9.32, -9.32, 15.22], [-9.32, -11.19, 16.51], [-3.73, -9.32, 17.36], [-9.52, -11.1, 19.25], [-3.71, -9.42, 20.11], [-3.74, -11.19, 21.45], [-9.32, -9.31, 21.39], [-9.24, -11.19, 22.73], [-3.62, -9.06, 23.55], [-9.19, -7.28, 6.9], [-3.83, -5.71, 7.72], [-3.74, -7.48, 9.03], [-1.88, -5.61, 9.03], [-1.91, -7.52, 10.31], [-3.68, -5.52, 11.19], [-1.86, -7.46, 13.07], [-3.73, -5.59, 13.92], [-3.73, -7.46, 15.22], [-1.86, -5.59, 15.22], [-1.86, -7.46, 16.51], [-3.73, -5.59, 17.36], [-9.07, -7.44, 19.26], [-3.71, -5.5, 20.11], [-3.74, -7.46, 21.38], [-1.86, -5.6, 21.39], [-1.97, -7.46, 22.72], [-3.62, -5.84, 23.55], [-1.73, -3.56, 6.9], [-3.83, -1.98, 7.72], [-3.74, -3.75, 9.03], [-1.88, -1.88, 9.03], [-1.91, -3.79, 10.31], [-3.68, -1.79, 11.19], [-1.86, -3.73, 13.07], [-3.73, -1.86, 13.92], [-3.73, -3.73, 15.22], [-1.86, -1.86, 15.22], [-1.86, -3.73, 16.51], [-3.73, -1.86, 17.36], [-2.05, -3.81, 19.25], [-3.77, -1.89, 20.12], [-3.74, -3.73, 21.45], [-1.85, -1.87, 21.37], [-1.79, -3.74, 22.73], [-3.41, -1.74, 23.58], [-5.46, -14.74, 6.9], [-7.56, -13.17, 7.72], [-3.74, -0.02, 9.03], [-5.61, -13.07, 9.03], [-1.91, -0.06, 10.31], [-7.41, -12.98, 11.19], [-1.86, 0.0, 13.07], [-7.46, -13.05, 13.92], [-3.73, 0.0, 15.22], [-5.59, -13.05, 15.22], [-1.86, 0.0, 16.51], [-7.46, -13.05, 17.36], [-5.58, -14.8, 19.26], [-7.4, -13.12, 20.13], [-3.71, -0.0, 21.43], [-5.59, -13.04, 21.44], [-1.87, -0.16, 22.74], [-7.69, -12.97, 23.54], [-9.19, -14.74, 6.9], [-3.83, -13.17, 7.72], [-0.02, -0.02, 9.03], [-9.34, -13.07, 9.03], [-5.64, -0.06, 10.31], [-3.68, -12.98, 11.19], [-5.59, 0.0, 13.07], [-3.73, -13.05, 13.92], [0.0, 0.0, 15.22], [-9.32, -13.05, 15.22], [-5.59, 0.0, 16.51], [-3.73, -13.05, 17.36], [-5.55, -0.12, 19.26], [-3.76, -13.03, 20.12], [-7.44, -0.0, 21.42], [-9.3, -13.05, 21.37], [-9.34, -14.77, 22.73], [-3.42, -13.17, 23.57], [-3.15, -5.33, 50.7], [-1.9, -7.46, 49.02], [-8.11, -5.33, 47.02], [-3.13, -5.33, 45.37], [-1.88, -7.46, 43.69], [-4.36, -7.46, 41.69], [-3.12, -5.33, 40.0], [-1.9, -7.46, 37.06], [-8.11, -5.33, 35.37], [-3.13, -5.33, 33.37], [-1.89, -7.46, 31.69], [-4.36, -7.46, 30.07], [-3.13, -5.32, 28.04], [-9.3, -7.46, 26.39], [-6.88, -7.46, 50.7], [-5.63, -9.59, 49.02], [-4.38, -7.46, 47.02], [-6.86, -7.46, 45.37], [-5.61, -9.59, 43.69], [-8.09, -9.59, 41.69], [-6.85, -7.46, 40.0], [-5.63, -9.59, 37.06], [-4.38, -7.46, 35.37], [-6.86, -7.46, 33.37], [-5.62, -9.59, 31.69], [-8.07, -9.59, 30.04], [-6.84, -7.46, 28.07], [-5.57, -9.58, 26.36], [-6.88, -11.73, 50.7], [-5.63, -13.86, 49.02], [-4.38, -11.72, 47.02], [-6.86, -11.72, 45.37], [-5.61, -13.86, 43.69], [-8.09, -13.85, 41.69], [-6.85, -11.72, 40.0], [-5.63, -13.86, 37.06], [-4.38, -11.73, 35.37], [-6.86, -11.72, 33.37], [-5.62, -13.86, 31.69], [-8.09, -13.85, 30.04], [-6.85, -11.7, 28.05], [-5.59, -13.85, 26.35], [-3.15, -9.59, 50.7], [-9.36, -11.72, 49.02], [-8.11, -9.59, 47.02], [-3.13, -9.59, 45.37], [-9.34, -11.73, 43.69], [-4.36, -11.72, 41.69], [-3.12, -9.59, 40.0], [-9.36, -11.72, 37.06], [-8.11, -9.59, 35.37], [-3.13, -9.59, 33.37], [-9.34, -11.72, 31.69], [-4.36, -11.73, 30.05], [-3.13, -9.6, 28.04], [-9.32, -11.7, 26.38], [-3.15, -1.07, 50.7], [-1.9, -3.2, 49.02], [-0.65, -1.07, 47.02], [-3.13, -1.07, 45.37], [-1.88, -3.2, 43.69], [-4.36, -3.2, 41.69], [-3.12, -1.07, 40.0], [-1.9, -3.2, 37.06], [-0.65, -1.07, 35.37], [-3.13, -1.07, 33.37], [-1.89, -3.2, 31.69], [-4.36, -3.2, 30.05], [-3.13, -1.05, 28.03], [-1.86, -3.22, 26.38], [-10.61, -13.86, 50.7], [-5.63, -1.07, 49.02], [-8.11, -13.85, 47.02], [-10.59, -13.86, 45.37], [-5.61, -1.07, 43.69], [-0.63, -1.07, 41.69], [-10.57, -13.86, 40.0], [-5.63, -1.07, 37.06], [-8.11, -13.86, 35.37], [-10.59, -13.86, 33.37], [-5.62, -1.07, 31.69], [-0.63, -1.07, 30.04], [-10.58, -13.87, 28.03], [-5.59, -1.07, 26.35], [-6.88, -3.2, 50.7], [-5.63, -5.33, 49.02], [-4.38, -3.2, 47.02], [-6.86, -3.2, 45.37], [-5.61, -5.33, 43.69], [-8.09, -5.33, 41.69], [-6.85, -3.2, 40.0], [-5.63, -5.33, 37.06], [-4.38, -3.2, 35.37], [-6.86, -3.2, 33.37], [-5.62, -5.33, 31.69], [-8.07, -5.33, 30.05], [-6.85, -3.22, 28.05], [-5.57, -5.34, 26.37]], "relaxed_positions_A": [[-5.46, -11.01, 6.9], [-7.56, -9.44, 7.72], [-7.47, -11.21, 9.03], [-5.61, -9.34, 9.03], [-5.64, -11.25, 10.31], [-7.41, -9.25, 11.19], [-5.59, -11.19, 13.07], [-7.46, -9.32, 13.92], [-7.46, -11.19, 15.22], [-5.59, -9.32, 15.22], [-5.59, -11.19, 16.51], [-7.46, -9.32, 17.36], [-5.48, -11.21, 19.26], [-7.45, -9.26, 20.11], [-7.44, -11.2, 21.38], [-5.59, -9.33, 21.45], [-5.64, -11.19, 22.68], [-7.51, -9.58, 23.53], [-5.46, -7.28, 6.9], [-7.56, -5.71, 7.72], [-7.47, -7.48, 9.03], [-5.61, -5.61, 9.03], [-5.64, -7.52, 10.31], [-7.41, -5.52, 11.19], [-5.59, -7.46, 13.07], [-7.46, -5.59, 13.92], [-7.46, -7.46, 15.22], [-5.59, -5.59, 15.22], [-5.59, -7.46, 16.51], [-7.46, -5.59, 17.36], [-5.75, -7.45, 19.25], [-7.46, -5.65, 20.11], [-7.42, -7.45, 21.43], [-5.59, -5.58, 21.45], [-5.51, -7.46, 22.7], [-7.51, -5.34, 23.53], [-5.46, -3.56, 6.9], [-7.56, -1.98, 7.72], [-7.47, -3.75, 9.03], [-5.61, -1.88, 9.03], [-5.64, -3.79, 10.31], [-7.41, -1.79, 11.19], [-5.59, -3.73, 13.07], [-7.46, -1.86, 13.92], [-7.46, -3.73, 15.22], [-5.59, -1.86, 15.22], [-5.59, -3.73, 16.51], [-7.46, -1.86, 17.36], [-5.48, -3.7, 19.26], [-7.41, -1.82, 20.12], [-7.44, -3.71, 21.38], [-5.59, -1.87, 21.44], [-5.64, -3.73, 22.68], [-7.66, -1.92, 23.51], [-9.19, -11.01, 6.9], [-3.83, -9.44, 7.72], [-3.74, -11.21, 9.03], [-9.34, -9.34, 9.03], [-9.37, -11.25, 10.31], [-3.68, -9.25, 11.19], [-9.32, -11.19, 13.07], [-3.73, -9.32, 13.92], [-3.73, -11.19, 15.22], [-9.32, -9.32, 15.22], [-9.32, -11.19, 16.51], [-3.73, -9.32, 17.36], [-9.47, -11.11, 19.25], [-3.71, -9.39, 20.11], [-3.74, -11.18, 21.44], [-9.32, -9.31, 21.38], [-9.26, -11.19, 22.72], [-3.66, -9.08, 23.52], [-9.19, -7.28, 6.9], [-3.83, -5.71, 7.72], [-3.74, -7.48, 9.03], [-1.88, -5.61, 9.03], [-1.91, -7.52, 10.31], [-3.68, -5.52, 11.19], [-1.86, -7.46, 13.07], [-3.73, -5.59, 13.92], [-3.73, -7.46, 15.22], [-1.86, -5.59, 15.22], [-1.86, -7.46, 16.51], [-3.73, -5.59, 17.36], [-9.14, -7.45, 19.26], [-3.71, -5.52, 20.11], [-3.74, -7.46, 21.38], [-1.86, -5.6, 21.38], [-1.94, -7.46, 22.71], [-3.66, -5.83, 23.52], [-1.73, -3.56, 6.9], [-3.83, -1.98, 7.72], [-3.74, -3.75, 9.03], [-1.88, -1.88, 9.03], [-1.91, -3.79, 10.31], [-3.68, -1.79, 11.19], [-1.86, -3.73, 13.07], [-3.73, -1.86, 13.92], [-3.73, -3.73, 15.22], [-1.86, -1.86, 15.22], [-1.86, -3.73, 16.51], [-3.73, -1.86, 17.36], [-2.01, -3.8, 19.25], [-3.76, -1.88, 20.11], [-3.74, -3.73, 21.44], [-1.85, -1.87, 21.36], [-1.8, -3.73, 22.72], [-3.44, -1.76, 23.54], [-5.46, -14.74, 6.9], [-7.56, -13.17, 7.72], [-3.74, -0.02, 9.03], [-5.61, -13.07, 9.03], [-1.91, -0.06, 10.31], [-7.41, -12.98, 11.19], [-1.86, 0.0, 13.07], [-7.46, -13.05, 13.92], [-3.73, 0.0, 15.22], [-5.59, -13.05, 15.22], [-1.86, 0.0, 16.51], [-7.46, -13.05, 17.36], [-5.58, -14.82, 19.26], [-7.41, -13.09, 20.12], [-3.71, 0.0, 21.41], [-5.59, -13.05, 21.43], [-1.88, -0.12, 22.72], [-7.66, -12.98, 23.51], [-9.19, -14.74, 6.9], [-3.83, -13.17, 7.72], [-0.02, -0.02, 9.03], [-9.34, -13.07, 9.03], [-5.64, -0.06, 10.31], [-3.68, -12.98, 11.19], [-5.59, 0.0, 13.07], [-3.73, -13.05, 13.92], [0.0, 0.0, 15.22], [-9.32, -13.05, 15.22], [-5.59, 0.0, 16.51], [-3.73, -13.05, 17.36], [-5.58, -0.09, 19.26], [-3.76, -13.03, 20.11], [-7.44, 0.0, 21.41], [-9.3, -13.04, 21.36], [-9.33, -14.79, 22.72], [-3.45, -13.16, 23.54], [-3.13, -5.33, 50.71], [-1.88, -7.46, 49.02], [-8.09, -5.33, 47.02], [-3.11, -5.33, 45.37], [-1.86, -7.46, 43.69], [-4.34, -7.46, 41.69], [-3.09, -5.33, 40.0], [-1.88, -7.46, 37.06], [-8.09, -5.33, 35.37], [-3.11, -5.33, 33.37], [-1.86, -7.46, 31.69], [-4.35, -7.46, 30.05], [-3.12, -5.32, 28.02], [-9.3, -7.46, 26.36], [-6.86, -7.46, 50.71], [-5.61, -9.59, 49.02], [-4.36, -7.46, 47.02], [-6.84, -7.46, 45.37], [-5.59, -9.59, 43.69], [-8.07, -9.59, 41.69], [-6.82, -7.46, 40.0], [-5.6, -9.59, 37.06], [-4.36, -7.46, 35.37], [-6.84, -7.46, 33.37], [-5.59, -9.59, 31.69], [-8.07, -9.59, 30.03], [-6.83, -7.46, 28.05], [-5.58, -9.59, 26.34], [-6.86, -11.72, 50.71], [-5.61, -13.85, 49.02], [-4.36, -11.72, 47.02], [-6.84, -11.72, 45.37], [-5.59, -13.85, 43.69], [-8.07, -13.85, 41.69], [-6.82, -11.72, 40.0], [-5.6, -13.85, 37.06], [-4.36, -11.72, 35.37], [-6.84, -11.72, 33.37], [-5.59, -13.85, 31.69], [-8.08, -13.85, 30.02], [-6.84, -11.7, 28.03], [-5.59, -13.85, 26.34], [-3.13, -9.59, 50.71], [-9.34, -11.72, 49.02], [-8.09, -9.59, 47.02], [-3.11, -9.59, 45.37], [-9.31, -11.72, 43.69], [-4.34, -11.72, 41.69], [-3.09, -9.59, 40.0], [-9.33, -11.72, 37.06], [-8.09, -9.59, 35.37], [-3.11, -9.59, 33.37], [-9.32, -11.72, 31.69], [-4.35, -11.72, 30.03], [-3.12, -9.6, 28.02], [-9.32, -11.71, 26.36], [-3.13, -1.07, 50.71], [-1.88, -3.2, 49.02], [-0.63, -1.07, 47.02], [-3.11, -1.07, 45.37], [-1.86, -3.2, 43.69], [-4.34, -3.2, 41.69], [-3.09, -1.07, 40.0], [-1.88, -3.2, 37.06], [-0.63, -1.07, 35.37], [-3.11, -1.07, 33.37], [-1.86, -3.2, 31.69], [-4.35, -3.19, 30.03], [-3.12, -1.06, 28.01], [-1.86, -3.21, 26.36], [-10.59, -13.85, 50.71], [-5.61, -1.07, 49.02], [-8.09, -13.85, 47.02], [-10.56, -13.85, 45.37], [-5.59, -1.07, 43.69], [-0.61, -1.07, 41.69], [-10.55, -13.85, 40.0], [-5.6, -1.07, 37.06], [-8.09, -13.85, 35.37], [-10.57, -13.85, 33.37], [-5.59, -1.07, 31.69], [-0.62, -1.06, 30.02], [-10.57, -13.86, 28.01], [-5.59, -1.07, 26.34], [-6.86, -3.2, 50.71], [-5.61, -5.33, 49.02], [-4.36, -3.2, 47.02], [-6.84, -3.2, 45.37], [-5.59, -5.33, 43.69], [-8.07, -5.33, 41.69], [-6.82, -3.2, 40.0], [-5.6, -5.33, 37.06], [-4.36, -3.2, 35.37], [-6.84, -3.2, 33.37], [-5.59, -5.33, 31.69], [-8.07, -5.33, 30.03], [-6.84, -3.22, 28.03], [-5.58, -5.33, 26.34]], "largest_force_eV_per_A": 0.069}, "notes_on_the_results": {"warnings": ["Spin–orbit coupling may close or invert GeSb₂Te₄'s gap, so its edges may be out by a few tenths of an eV.", "The comparison with measurements had no search of the whole zone, and took every spin–orbit shift from r²SCAN, so it doesn't test how the edges of BiOF and GeSb₂Te₄ are found here."]}, "run_times": ["structure search with the learned potential PET-MAD and D3 (242 atoms): 967 s on 16 vCPUs (AMD EPYC).", "r²SCAN+rVV10 potentials and edges of a bulk crystal in our DFT code, 2 runs (6 to 7 atoms): 4 to 18 s each on 16 vCPUs (AMD EPYC, Intel Xeon).", "HSE06 band edges of a bulk crystal in our DFT code, 2 runs (6 to 7 atoms): 6 to 31 s each on 16 vCPUs (AMD EPYC).", "r²SCAN+rVV10 relaxation of a slab in our DFT code, 3 runs (98 to 242 atoms): 90 to 1,455 s each on 16 vCPUs (AMD EPYC, Intel Xeon).", "r²SCAN+rVV10 single point of a slab in our DFT code (242 atoms): 945 s on 60 vCPUs (Intel Xeon).", "r²SCAN+rVV10 single point of a slab in our DFT code, 2 runs (98 to 144 atoms): 97 to 144 s each on 16 vCPUs (AMD EPYC).", "HSE06 band edges of BiOF, at listed points and over the zone, in our DFT code (6 atoms): 12 s on 16 vCPUs (AMD EPYC).", "HSE06 band edges of BiOF over the zone, without and with spin–orbit coupling, each started from r²SCAN, in our DFT code (6 atoms): 38 s on 16 vCPUs (Intel Xeon).", "HSE06 band edges of GeSb₂Te₄, at listed points and over the zone, in our DFT code (7 atoms): 35 s on 16 vCPUs (Intel Xeon).", "HSE06 band edges of GeSb₂Te₄ over the zone, without and with spin–orbit coupling, each started from r²SCAN, in our DFT code (7 atoms): 131 s on 16 vCPUs (Intel Xeon)."]}